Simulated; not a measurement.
{"reaction": "Rh(hfac)(CO)2 + Zn(C2H5)2 → Rh(C2H5)(CO)2 + Zn(C2H5)(hfac)", "what": "Exchange of ligands in the gas: hfac on Rh changes places with C2H5 on the Zn of Zn(C2H5)2.", "abbreviations": {"hfac": "hexafluoroacetylacetonate, C5HO2F6"}, "about": "One reaction of two uncharged molecules in the gas. The first is a precursor for atomic layer or chemical vapour deposition, a fragment of one or the product of its earlier exchanges, and the other a co-reactant, etchant, by-product or radical that it may meet. Such reactions run where doses overlap, and are only analogues of those on a surface. The reaction was listed by rule, so the same pair may react faster in another way, and its molecules may never have been made. Each is taken as a monomer, though some, such as BH3 and many of Al's, dimerise. Formulas show which atoms are joined, and no multiple bonds.", "method": {"program": "PySCF 2.15.1, in Gaussian basis sets with density fitting. Elements beyond Kr have scalar-relativistic core potentials, and lighter ones no relativity.", "search": "The learned potential OrbMol-v2 searched each molecule's shapes, conformers and spins. It sought the path from random guesses with the bonds half made, and by drawing the free molecules together, and followed each saddle down on both sides. Isomers of one complex are taken to interconvert freely.", "structures": "The lowest few forms of each molecule and the lowest path's saddles were relaxed in ωB97X-D3(BJ), in def2-TZVP with def2-SVP on C and H. So were that path's intermediates, and the reactants' complex and the deepest one where the potential binds them by over 34 kJ/mol, in one whole spin. That functional also gave the harmonic vibrations (by finite differences), the dipoles, the Mayer bond orders and the Hirshfeld charges, whose free atoms are spherical, spin-restricted Hartree–Fock ones.", "energies": "Single points on those structures in def2-TZVPD, with no counterpoise correction. ωB97M-V is the main method, and each molecule has the spin that is lowest in it. Open shells are unrestricted, and so is a singlet saddle, pair's complex or molecule with a partly filled d shell, where ωB97X-D3(BJ) finds that lower. Those states were tested for stability only in that functional, from which the others start. The d⁰ molecules of Cr, Ru and Os were tested too, unless a doubt says otherwise, but are taken as open shells only where all four functionals prefer that by 8 kJ/mol or more, since exact exchange favours it. Other singlet molecules are restricted and untested. r²SCAN has no exact exchange, and usually puts barriers too low. Spin–orbit coupling is left out, but for the levels of free O, OH and halogen atoms, which are from separate first-order PBE0 runs in our DFT code.", "thermal_terms": "Ideal gases at 1 bar, of rigid rotors with unscaled harmonic vibrations, each in one conformer. The entropy of modes under about 100 cm⁻¹ is damped by Grimme's formula. All the methods share these terms.", "rates": "Transition-state theory from the free reactants over each saddle, with Eckart's tunnelling. That is in series with their meeting, as hard spheres 5 Å across, and with the products' parting, by detailed balance with such a meeting (or for a single product, with its falling apart at kT/h). They're forward rates, in the limit of high pressure, with any complex in a steady state. An error of 10 kJ/mol changes one eightfold at 300 °C. The shared entropies' error can be tenfold too, and isn't in the spread."}, "known_errors": ["Against measurements on small molecules, ωB97M-V missed three of our five marks. Its reaction enthalpies are off by 7 kJ/mol on average (8%) in 27 cases with no transition metal, which passed, and by 20 (24%) in 14 with one, which missed. Its 16 rates of abstraction are off threefold on average, which passed. Its 12 other rates are off twentyfold, and their changes between like cases by 106%, which missed. The worst are its only two of transition metals: Ti(NMe2)4 with NH3 is ten million times too slow, for no known reason, and Fe(CO)4 with H2, which changes spin, 20,000 times too fast. Its 20 activation energies are off by 7 kJ/mol (42%), which missed. In that order CCSD(T), which lacks that Ti case, is off by 6%, 16%, elevenfold, eightfold and 21%. Four more cases have no calculated rate. Nearly all the rates are of silanes and germanes, and none is of Mo, W, Ru, Rh or Ir, nor of an exchange between centres, a silylation, an addition to an oxo or a transfer of O.", "In 47 random cases with a rate, most of them small, a separate search from other random starts gave one over ten times higher in 1 (2%), by 300,000 times, and over ten times lower in 2.", "DFT refines only the potential's lowest saddle for a stage, unless that fails. "], "molecules": {"Rh(hfac)(CO)2": {"spin": "singlet", "reacting_bonds": ["Rh–O 2.05 Å, order 0.37; summed over that group's 2 donor atoms, 0.74"], "charges_e": ["Rh +0.25"], "dipole_D": 1.22, "symmetry_number": 2}, "Zn(C2H5)2": {"spin": "singlet", "reacting_bonds": ["Zn–C 1.96 Å, order 0.97"], "charges_e": ["Zn +0.48"], "dipole_D": 0.13, "symmetry_number": 2}, "Rh(C2H5)(CO)2": {"spin": "singlet", "reacting_bonds": ["Rh–C 2.05 Å, order 0.75"], "charges_e": ["Rh +0.14"], "dipole_D": 2.65, "symmetry_number": 1}, "Zn(C2H5)(hfac)": {"spin": "singlet", "reacting_bonds": ["Zn–O 1.98 Å, order 0.47; summed over that group's 2 donor atoms, 0.92"], "charges_e": ["Zn +0.54"], "dipole_D": 0.28, "symmetry_number": 1}}, "reaction_enthalpy_at_298_K_kJ_mol": {"ωB97M-V": -3.2, "PW6B95-D3(BJ)": -8.3, "PBE0-D3(BJ)": -7.8, "r²SCAN-D4": -6.4, "range": "5.1 kJ/mol, of values near zero", "signs": "agree"}, "of_which_zero_point_kJ_mol": -3.1, "reaction_entropy_at_298_K_J_mol_K": 6.0, "ωB97M-V_reaction_free_energy_at_1_bar_kJ_mol": {"100 °C": -5.4, "200 °C": -6.1, "300 °C": -6.8, "400 °C": -7.5}, "paths": [{"whole_spin": "singlet", "tries": 344, "path": "The lowest found. A lower one may exist.", "stages": [{"imaginary_mode_cm-1": "127i", "enthalpy_over_the_free_reactants_at_298_K_kJ_mol": {"ωB97M-V": 13.0, "PW6B95-D3(BJ)": 13.5, "PBE0-D3(BJ)": 12.4, "r²SCAN-D4": -1.1, "range": "14.6 kJ/mol, 146% of their mean size", "signs": "too near zero to tell"}, "of_which_zero_point_kJ_mol": 1.7, "entropy_at_298_K_J_mol_K": -195.3, "parting": ["Rh–O 2.05 Å, order 0.37; summed over that group's 2 donor atoms, 0.64", "Zn–C 2.04 Å, order 0.79"], "forming": ["Rh–C 2.58 Å, order 0.21", "Zn–O 3.31 Å, order 0.00"], "other_bonds_between_the_two": ["Rh–Zn 2.52 Å, order 0.21"], "charge_on_the_first_reactants_atoms_e": -0.02, "structure_Å": "Rh 0.00 0.00 0.00; C 0.71 0.11 -1.71; O 1.17 0.15 -2.75; C -1.46 1.03 -0.52; O -2.37 1.66 -0.81; O 0.51 -2.15 0.17; C 0.27 -2.82 1.19; C -0.33 -2.41 2.40; H -0.45 -3.14 3.19; C -0.80 -1.12 2.63; O -0.80 -0.10 1.89; C -1.46 -0.81 4.00; F -2.72 -0.40 3.82; F -0.78 0.17 4.62; F -1.48 -1.87 4.82; C 0.70 -4.31 1.06; F 0.11 -4.87 0.00; F 0.38 -5.04 2.14; F 2.03 -4.38 0.89; Zn 1.52 1.91 0.64; C 1.42 3.85 0.40; H 1.48 4.33 1.39; H 2.33 4.18 -0.15; C 0.16 4.30 -0.35; H 0.08 3.85 -1.35; H -0.76 4.03 0.20; H 0.13 5.40 -0.49; C 2.31 0.10 1.14; H 1.82 -0.68 1.74; H 2.85 0.69 1.91; C 3.34 -0.51 0.18; H 4.15 -1.03 0.72; H 2.88 -1.26 -0.49; H 3.82 0.25 -0.46"}], "lowest_complexes_found": [{"what": "the products' complex", "enthalpy_over_the_free_reactants_at_298_K_kJ_mol": {"ωB97M-V": -76.0, "PW6B95-D3(BJ)": -77.5, "PBE0-D3(BJ)": -80.5, "r²SCAN-D4": -87.7, "range": "11.7 kJ/mol, 15% of their mean size", "signs": "agree"}, "entropy_at_298_K_J_mol_K": -184.7, "parting": ["Rh–O 3.88 Å, order 0.00", "Zn–C 2.62 Å, order 0.21"], "forming": ["Rh–C 2.12 Å, order 0.73", "Zn–O 1.97 Å, order 0.48; summed over that group's 2 donor atoms, 0.92"], "other_bonds_between_the_two": ["Rh–Zn 2.35 Å, order 0.52", "Rh–C 2.18 Å, order 0.49"], "charge_on_the_first_reactants_atoms_e": -0.18}]}], "rates": {"°C": [100, 200, 300, 400], "log10_rate_constant_cm3_per_molecule_and_s": {"ωB97M-V": [-18.5, -18.1, -17.7, -17.5], "PW6B95-D3(BJ)": [-18.6, -18.1, -17.8, -17.5], "PBE0-D3(BJ)": [-18.5, -18.0, -17.7, -17.4], "r²SCAN-D4": [-16.6, -16.5, -16.4, -16.4], "range": [2.0, 1.6, 1.4, 1.1]}, "ωB97M-V_log10_chance_per_collision": [-8.9, -8.5, -8.2, -8.0], "ωB97M-V_limited_at_300_°C_by": "a saddle", "ωB97M-V_tunnelling_factor_at_the_highest_saddle": [1.0, 1.0, 1.0, 1.0]}, "run_times": ["search over shapes, conformers and spins, with the learned potential OrbMol-v2, 4 runs (12 to 22 atoms): 30 to 84 s each on 4 vCPUs (AMD EPYC, Intel Xeon).", "ωB97X-D3(BJ) relaxations and vibrations, and single points in four functionals, in PySCF (19 atoms): 2,607 s on 32 vCPUs (Intel Xeon).", "ωB97X-D3(BJ) relaxations and vibrations, and single points in four functionals, in PySCF, 2 runs (12 to 15 atoms): 303 to 340 s each on 8 vCPUs (AMD EPYC).", "ωB97X-D3(BJ) relaxations and vibrations, and single points in four functionals, in PySCF (22 atoms): 3,189 s on 16 vCPUs (AMD EPYC).", "search for a reaction's path, with the learned potential OrbMol-v2, 3 runs (34 atoms): 1,965 to 2,825 s each on 16 vCPUs (AMD EPYC).", "ωB97X-D3(BJ) saddle search and vibrations, and single points in four functionals, in PySCF (34 atoms): 15,106 s on 32 vCPUs (AMD EPYC).", "ωB97X-D3(BJ) relaxation of a complex, its vibrations, and single points in four functionals, in PySCF (34 atoms): 17,416 s on 32 vCPUs (AMD EPYC)."]}